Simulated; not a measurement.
{"formula": "La2PdAu", "space_group": "Pmc2_1", "property": "orbital make-up of the electronic states", "method": {"name": "r²SCAN, with Löwdin's projections of the states", "program": "our DFT code", "known_error": "In our tests on 61 crystals, our DFT code and VASP agreed within 0.05 eV on a centre and 1 point on a share nine times in ten, but another choice of orbitals often changes a share by 10 to 60% of itself, and typically moves a centre by 0.1 eV, or by 0.3 for an early metal's d and 0.7 for a metal's p."}, "notes": ["Our DFT code projects the states on free atoms' orbitals, made orthogonal by Löwdin's method, and our own script averages over energy, so counts and shares are approximate.", "A shell's centre is the mean energy of the middle 80% of its filled states, over all its element's atoms, and its marks are the means around their 10% and 90% points. Its count includes its share of the bonds, so a formally empty shell has one too.", "Energies are from the Fermi level, and states are counted down to −12 eV, or −17 for La 5d. A shell may have gaps between its marks, so its centre is a mean and needn't be a level. Weight in a distant band can pull a mark far out, and the centre too.", "Densities of states are of both spins, and are converged to about 5%, except beside narrow peaks and in dips. Those at the Fermi level are averaged over about 0.1 eV, so beside a steep edge they take in its tail.", "The rest of the states lies in shells that aren't named, such as most elements' outer s, or in no orbital, as between the atoms. Most metals' empty p shells aren't projected on, so their neighbours' counts and shares take in part of that weight.", "The d shell of La is wide enough to take in part of the neighbours' states, so its weight in the filled states and at the Fermi level can be too high.", "The f shell of La is empty in the free atom, so its count is mixed in from other states, and its weight in the filled states and at the Fermi level depends much on the projection.", "These states are calculated without spin–orbit coupling, which would split Au 5d."], "structure": {"cell": {"a": 4.807, "b": 5.837, "c": 7.595}, "sites": [["La", "2a", 0, 0.1149, 0], ["La", "2b", 0.5, 0.3942, 0.3728], ["Pd", "2a", 0, 0.3991, 0.6435], ["Au", "2b", 0.5, 0.102, 0.7251]], "relaxed_in": "r²SCAN", "starting_structure": "a guess, made by putting other elements into a known structure and scaling its cell"}, "values": {"filled_shells": {"La 5d": {"electrons_per_atom": 2.1, "centre_eV": -2.09, "lower_mark_eV": -5.2, "upper_mark_eV": -0.2}, "La 4f": {"electrons_per_atom": 0.2, "centre_eV": -2.26, "lower_mark_eV": -5.2, "upper_mark_eV": -0.2}, "Pd 4d": {"electrons_per_atom": 9.2, "centre_eV": -3.18, "lower_mark_eV": -4.0, "upper_mark_eV": -2.7}, "Au 5d": {"electrons_per_atom": 9.5, "centre_eV": -5.19, "lower_mark_eV": -5.5, "upper_mark_eV": -4.4}}, "states_at_the_fermi_level_per_eV_per_atom": 0.84, "mean_states_per_eV_per_atom_in_ranges_from_the_fermi_level": {"−1.5 to 0 eV": 0.5, "−0.3 to 0 eV": 0.76, "0 to 0.3 eV": 0.82, "0 to 1.5 eV": 1.21}, "shares_at_the_fermi_level_percent": {"La 5d": 69, "La 4f": 7, "Pd 4d": 3, "Au 5d": 2, "the rest": 19}, "states_at_the_fermi_level_per_eV_per_atom_of_its_element": {"La 5d": 1.15, "La 4f": 0.11, "Pd 4d": 0.11, "Au 5d": 0.061}}, "ground_state": {"method": "r²SCAN", "program": "our DFT code", "energy_above_hull_meV_per_atom": 4, "magnetic_order": "none"}, "notes_on_the_results": {"notes": ["Within 1.5 eV of the Fermi level the density of states, per eV and atom and averaged over about 0.1 eV, is highest (1.79) at +1.05 eV. Within 1.5 eV of the Fermi level it is lowest (0.064) at −1.45 eV."]}, "run_times": {"this_property": ["Our DFT code, r²SCAN single point with density of states (8 atoms, 240 k-points, 1,386-point k-mesh for the density of states): 57 s on 16 vCPUs (Intel Xeon)."]}}